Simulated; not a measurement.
{"material": "A monolayer of CuBiP₂Se₆, of CuInP₂S₆'s type, with added electrons or holes", "series": ["A monolayer of CuBiP₂Se₆, of CuInP₂S₆'s type: the density of added electrons changes"], "method": "Plane-wave PAW DFT in VASP, for free-standing layers, in r²SCAN+rVV10, PBEsol, PBEsol with spin–orbit coupling and LDA at 600 eV and 15×15 k-points. Each method's structures were relaxed with no field or carriers, and their atoms are held, so only the electrons respond. Electrons are added, or for a negative density taken away, with Fermi–Dirac fillings at 300 K and a truncated Coulomb interaction. So their field is the same on both sides, as between two distant, equal gates. A point is null where that field would pull the electrons out into the vacuum. Energies are the electrons' free energies. There is no magnetism, and spin–orbit coupling only where it's named, though it can decide which valleys the carriers fill. VASP's BRMIX warning comes at the first mixing, since the runs start from neutral atoms. At +1 and +3×10¹³ electrons/cm² the carriers can fill light pockets, so all but the energies are from 27×27 k-points. Each layer's type of structure is assumed, and it may never have been made in that form. The FFT grids are set by hand, so that compared runs share them, and VASP warns wherever one is under its accurate size.", "definitions": "The cell is hexagonal, with 10 atoms. The polar shift is the height of the mobile ion (Cu or Ag) over the middle of the chalcogens' two planes. The top of the reversal is the highest point of the path by which every cell reverses at once, with the lattice held and with no field or carriers. The opposite polarity is the polar form's mirror image, with the opposite steps. The potential's step is the electrostatic potential in the vacuum above less that below, and so is positive where the dipole points up. With carriers, each side's sloping potential is carried on to the plane midway between the outermost atoms. Each list runs over the stated points.", "known_errors": ["The response to carriers wasn't checked against measurements in these layers.", "With the atoms held, the lattice's own response is missing."], "added_electrons_1e13_per_cm2": [-10, -3, -1, 0, 1, 3], "polar form": {"potential's_step_mV": {"r²SCAN+rVV10": [305.2, 299.4, 293.8, 289.7, 279.6, 268.9], "PBEsol": [308.9, 322.6, 324.4, 324.5, 313.2, 297.8], "PBEsol with spin–orbit coupling": [295.1, 309.0, 312.1, 313.1, 308.0, 305.5], "LDA": [301.2, 319.1, 323.0, 324.6, 312.8, 299.8]}, "Fermi_level_over_the_carriers'_band_edge_meV": {"r²SCAN+rVV10": [-29.0, 20.0, 53.0, null, 120.0, 225.0], "PBEsol": [-30.0, 19.0, 52.0, null, 156.0, 308.0], "PBEsol with spin–orbit coupling": [-69.0, -3.0, 33.0, null, 110.0, 177.0], "LDA": [-32.0, 18.0, 51.0, null, 165.0, 300.0]}}, "energies_meV_per_cell": {"the top of the reversal over the polar form": {"r²SCAN+rVV10": [0.49, 45.02, 63.72, 74.33, 76.62, 76.61], "PBEsol": [-82.93, -6.41, 21.61, 36.84, 39.91, 39.61], "LDA": [-84.14, -6.5, 21.58, 36.78, 39.21, 38.59]}}, "r²SCAN+rVV10_structure_of_the_polar_form": {"cell_A": [[5.6792, -3.2789, 0.0], [5.6792, 3.2789, 0.0], [0.0, 0.0, 18.0]], "fractional_positions": {"Cu": "0.3333 0.3333 0.5710", "Bi": "0.6667 0.6667 0.4833", "P": "0.0000 0.0000 0.5593; 0.0000 0.0000 0.4333", "Se": "0.9866 0.3265 0.5994; 0.6579 0.2916 0.4007; 0.6869 0.9866 0.5994; 0.0505 0.6579 0.4007; 0.3265 0.6869 0.5994; 0.2916 0.0505 0.4007"}}, "run_times": ["r²SCAN+rVV10 relaxation in VASP, 4 runs (10 atoms): 720 to 2,457 s each on 32 vCPUs (AMD EPYC, Intel Xeon).", "r²SCAN+rVV10 relaxation in VASP, 5 runs (10 atoms): 368 to 1,804 s each on 16 vCPUs (AMD EPYC).", "r²SCAN+rVV10 elastic band in VASP, 6 runs (10 atoms): 1,894 to 3,212 s each on 32 vCPUs (AMD EPYC).", "r²SCAN+rVV10 single point with carriers in VASP, 14 runs (10 atoms): 294 to 1,936 s each on 32 vCPUs (AMD EPYC, Intel Xeon).", "PBEsol relaxation in VASP, 2 runs (10 atoms): 570 to 1,607 s each on 8 vCPUs (AMD EPYC).", "PBEsol relaxation in VASP, 4 runs (10 atoms): 779 to 949 s each on 16 vCPUs (AMD EPYC).", "PBEsol elastic band in VASP, 4 runs (10 atoms): 1,450 to 2,201 s each on 32 vCPUs (AMD EPYC, Intel Xeon).", "PBEsol single point with carriers in VASP, 14 runs (10 atoms): 145 to 585 s each on 32 vCPUs (AMD EPYC, Intel Xeon).", "PBEsol single point with carriers and spin–orbit coupling in VASP, 8 runs (10 atoms): 979 to 4,776 s each on 32 vCPUs (AMD EPYC, Intel Xeon).", "LDA relaxation in VASP, 2 runs (10 atoms): 389 to 1,551 s each on 8 vCPUs (AMD EPYC).", "LDA relaxation in VASP, 4 runs (10 atoms): 668 to 1,105 s each on 16 vCPUs (AMD EPYC, Intel Xeon).", "LDA elastic band in VASP, 3 runs (10 atoms): 1,875 to 1,934 s each on 32 vCPUs (AMD EPYC).", "LDA single point with carriers in VASP, 14 runs (10 atoms): 134 to 687 s each on 32 vCPUs (AMD EPYC, Intel Xeon)."]}